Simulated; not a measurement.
{"formula": "In2SiF6", "space_group": "Fmmm", "property": "phonon spectrum", "method": {"name": "harmonic phonons by finite displacements in r²SCAN+rVV10", "program": "The DFT code for the forces and phonopy 4.13 for the interpolation, with our own scripts for the force constants and sums", "known_error": "In our tests of r²SCAN on insulators without moments, the highest optical frequency at Γ, without any longitudinal shift, was typically 1.3% from the measured one (91 crystals) and the entropy at 298 K 1.2% (62), with nine in ten within about 6 and 4%, but one soft polar mode was 30% too low."}, "notes": ["The force constants are from frozen waves at 8 distinct wavevectors, on a superlattice that is at least 12 Å across.", "The LO–TO splitting is from Born charges and ε∞ found by perturbation theory with r²SCAN.", "The optical frequencies at Γ are without the shift of the longitudinal modes.", "The sums over the modes are given whether or not the crystal survives to each temperature, and leave out anharmonicity and thermal expansion.", "An instability between the calculated wavevectors could be missed, as could a weak one to a uniform strain.", "The Debye temperature is that of a Debye spectrum with the same mean frequency, and can lie far from the usual one, which rests on the sound waves.", "A negative frequency is an imaginary one.", "Wavevectors q are in the reciprocal axes of the conventional cell.", "The remaining notes are on the crystal's structure and ground state.", "The gap of a halide in r²SCAN+rVV10 is typically 25 to 35% too narrow, by our tests."], "caution": "Some of these results are doubtful; see the notes after them.", "structure": {"cell": {"a": 6.041, "b": 7.084, "c": 13.273}, "sites": [["In", "8i", 0, 0, 0.3417], ["Si", "4a", 0, 0, 0], ["F", "8g", 0.2837, 0, 0], ["F", "16m", 0, 0.1666, 0.0906]], "relaxed_in": "r²SCAN+rVV10", "starting_structure": "a guess, made by putting other elements into another crystal's structure, and relaxing or resizing it with learned potentials"}, "values": {"has_imaginary_modes": null, "highest_frequency_cm-1": 822, "optical_frequencies_at_gamma_cm-1": [23, 40, 54, 68, 80, 97, 103, 116, 121, 242, 271, 293, 379, 387, 394, 441, 455, 458, 476, 486, 644, 666, 704, 740], "highest_longitudinal_frequency_at_gamma_cm-1": 822, "frequencies_at_zone_boundary_cm-1": {"q = (0, 0, 1)": [16, 20, 21, 22, 37, 47, 71, 85, 94, 113, 128, 169, 243, 272, 301, 379, 386, 396, 441, 458, 460, 478, 499, 645, 666, 701, 821], "q = (1, 0, 0)": [25, 52, 56, 73, 75, 90, 94, 101, 102, 114, 120, 124, 229, 239, 280, 359, 390, 390, 456, 465, 468, 494, 497, 654, 663, 721, 722], "q = (1/2, 1/2, 1/2)": [29, 48, 52, 53, 72, 83, 88, 95, 95, 103, 117, 140, 235, 255, 290, 368, 392, 397, 443, 449, 478, 482, 485, 657, 677, 720, 749], "q = (0, 1, 0)": [39, 41, 61, 64, 65, 89, 94, 102, 102, 108, 115, 129, 229, 239, 284, 359, 392, 393, 460, 465, 468, 481, 496, 653, 663, 719, 729]}, "dispersion_cm-1": {"(ζ, 0, 0)": {"ζ = 0": [0, 0, 0, 23, 40, 54, 80, 97, 103, 116, 117, 121, 242, 271, 293, 379, 387, 394, 441, 455, 465, 476, 486, 666, 704, 716, 740], "ζ = 1/2*": [20, 41, 46, 64, 68, 71, 89, 99, 100, 105, 118, 121, 236, 256, 291, 368, 391, 395, 454, 455, 455, 480, 482, 659, 702, 714, 729], "ζ = 1": [25, 52, 56, 73, 75, 90, 94, 101, 102, 114, 120, 124, 229, 239, 280, 359, 390, 390, 456, 465, 468, 494, 497, 654, 663, 721, 722]}, "(0, ζ, 0)": {"ζ = 0": [0, 0, 0, 23, 40, 54, 68, 97, 103, 116, 121, 165, 242, 273, 293, 379, 387, 394, 445, 455, 457, 476, 486, 644, 666, 740, 786], "ζ = 1/2": [31, 36, 40, 54, 63, 78, 82, 95, 103, 105, 116, 144, 235, 255, 289, 369, 390, 394, 455, 463, 479, 484, 485, 648, 661, 721, 756], "ζ = 1": [39, 41, 61, 64, 65, 89, 94, 102, 102, 108, 115, 129, 229, 239, 284, 359, 392, 393, 460, 465, 468, 481, 496, 653, 663, 719, 729]}, "(0, 0, ζ)": {"ζ = 0": [0, 0, 0, 23, 40, 54, 68, 80, 97, 116, 121, 178, 242, 271, 308, 379, 387, 394, 441, 455, 457, 476, 499, 644, 666, 704, 822], "ζ = 1/2*": [-6, 9, 22, 26, 34, 51, 69, 82, 96, 114, 124, 174, 242, 272, 304, 379, 386, 395, 441, 457, 458, 477, 499, 645, 666, 703, 822], "ζ = 1": [16, 20, 21, 22, 37, 47, 71, 85, 94, 113, 128, 169, 243, 272, 301, 379, 386, 396, 441, 458, 460, 478, 499, 645, 666, 701, 821]}}, "density_of_states": {"bin_width_cm-1": 50, "percent_of_modes": [10, 21, 13, 0, 5, 6, 0, 11, 2, 16, 0, 0, 0, 7, 6, 1, 0]}, "mean_frequency_cm-1": 297, "mean_frequency_by_element_cm-1": {"In": 67, "Si": 554, "F": 331}, "debye_temperature_of_the_mean_frequency_K": 570, "widest_gap_cm-1": 132, "branch_groups": [{"branches": 12, "range_cm-1": [0, 178], "kinetic_energy_percent": {"In": 50, "F": 46}}, {"branches": 2, "range_cm-1": [229, 273], "kinetic_energy_percent": {"F": 100}}, {"branches": 1, "range_cm-1": [280, 308], "kinetic_energy_percent": {"F": 99}}, {"branches": 1, "range_cm-1": [359, 379], "kinetic_energy_percent": {"F": 100}}, {"branches": 2, "range_cm-1": [386, 397], "kinetic_energy_percent": {"F": 100}}, {"branches": 5, "range_cm-1": [441, 512], "kinetic_energy_percent": {"F": 87, "Si": 12}}, {"branches": 4, "range_cm-1": [644, 822], "kinetic_energy_percent": {"F": 54, "Si": 46}}], "zero_point_energy_meV_per_atom": 55.3, "vibrational_free_energy_meV_per_atom": {"50 K": 54, "100 K": 50, "200 K": 32, "298 K": 6, "600 K": -111, "1000 K": -323}, "vibrational_entropy_J_per_K_mol_atoms": {"50 K": 5.5, "100 K": 12.0, "200 K": 21.7, "298 K": 29.1, "600 K": 44.5, "1000 K": 56.7}, "isochoric_heat_capacity_J_per_K_mol_atoms": {"50 K": 7.4, "100 K": 11.4, "200 K": 16.9, "298 K": 20.1, "600 K": 23.4, "1000 K": 24.4}, "isochoric_specific_heat_at_298_K_J_per_g_K": 0.486, "mean_on_site_force_constant_N_per_m": {"In": 42, "Si": 598, "F": 167}, "rms_displacement_along_one_axis_at_298_K_Å": null, "rms_displacement_along_one_axis_at_0_K_Å": null, "rms_displacement_by_axis_at_298_K_Å": null}, "ground_state": {"method": "r²SCAN+rVV10", "program": "dft", "energy_above_hull_meV_per_atom": 0, "magnetic_order": "none"}, "notes_on_the_results": {"notes": ["No mode is imaginary at the wavevectors that were calculated. Between them the interpolation dips to 6i cm⁻¹ in a few modes, which is probably its own error. Calculated directly at q = (0, 0, 2/5), where it gave 6i, the lowest mode is 6 cm⁻¹.", "The zone's boundary is listed only where a wave doubles the cell. The softest mode there has 60% of its kinetic energy on In and 32% on F, and moves the atoms mostly along b.", "The displacements are unsettled and may be far off, and the sums at 50 to 200 K are less sure than the rest, since they rest on the longest waves, which the interpolation makes too soft.", "A mode at Γ or on the zone's boundary is too soft, beside the calculation's noise, to be sure of its frequency or that it's real.", "The dispersion's lines are in the reciprocal axes of the conventional cell, and run from Γ up to the wave that doubles the primitive cell. A point with * is interpolated, which is least sure for the lowest branches, and can make a real mode imaginary. At ζ = 0 the longitudinal modes have their shift for that direction. Here the interpolation may well make the lowest modes too soft.", "The remaining notes are on the crystal's structure and ground state.", "The crystal's relaxation began in space group C2/m with 9 atoms in the primitive cell, and ended within 0.03 Å of the higher symmetry of space group Fmmm."]}, "run_times": {"this_property": ["r²SCAN+rVV10 single point, 12 runs (9 atoms): from 5 s (96 k-points) to 15 s (175 k-points) on 4 vCPUs (AMD EPYC), summing to 1.9 min.", "r²SCAN+rVV10 single point, 55 runs: from 7 s (18 atoms, 48 k-points) to 38 s (45 atoms, 35 k-points) on 16 vCPUs (AMD EPYC), summing to 12 min.", "r²SCAN DFPT permittivity and Born charges with their ground state (9 atoms, 72 k-points, further k-points of its own for the field's response): 28 s on 16 vCPUs (AMD EPYC).", "phonopy, phonon spectrum and thermal properties from given force constants (9 atoms): 3 s on 4 vCPUs (AMD EPYC).", "phonopy, phonon density of states from given force constants (9 atoms): 2 s on 4 vCPUs (AMD EPYC).", "phonopy, phonon dispersion from given force constants (9 atoms): 2 s on 4 vCPUs (AMD EPYC).", "Together these used 3.6 vCPU-hours."]}}